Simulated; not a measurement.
{"material": "Im-3m Ta(110) on Fd-3m Si(110)", "family": "metals on semiconductors and insulators", "design": {"substrate": "Si", "film": "Ta", "fit": 1}, "method": "One abrupt interface between two stoichiometric slabs in vacuum, at 0 K, with the film strained to the substrate. Indices are on the axes of each space group's standard setting. Each crystal was relaxed beforehand in r²SCAN+rVV10 in VASP. The learned potential PET-MAD ranked its faces and endings, and with D3 chose the arrangement, and but for magnetic metals and some other magnets set the film's thinning and inner displacements and each slab's far face, which DFT holds as they are. r²SCAN+rVV10 in our DFT code (PAW, 480 eV, dipole correction) relaxed up to 6 Å on each side of the interface, and the same atoms of each slab alone, for up to three pairs of endings. The values are those of the pair with the highest work of separation less the cost of its two cuts, which is the potential's less what the bare slabs gain in DFT. Band edges are those of the unstrained bulk crystals in HSE06, plus any spin–orbit shift from r²SCAN in VASP, lined up by the atoms' potentials in each slab's middle, and followed to the interface along any field there.", "check_against_measurements": {"summary": "The barriers were compared with published measurements on 249 pairs, whatever face was measured and with a pair's two barriers related by its measured gap, and were 0.45 eV off for electrons and 0.53 for holes (root mean square), with the largest misses on wide gaps. Their differences between two substrates under one metal beat predicting none, though for electrons only narrowly without the gaps of over 5 eV, but those between two metals on one substrate didn't: they were 0.44 eV off against 0.38, though 70% of those measured at 0.2 eV or more had the right sign. The works were compared with those of 62 pairs, mostly from liquid drops on ceramics or glass and then raised by 28% (the median by which the solid metals' calculated surface energies exceed their liquids' measured surface tensions), and were 0.76 J/m² too high on average, most of all on nitrides, SiC and diamond, and their differences were worse than predicting none (1.04 against 0.54 J/m²). The dipole is unchecked. Where two metals' barriers were calculated to differ by 0.65 eV or more, the measured difference was typically a third of that, so a ranking of metals is the calculation's, and may not hold in real contacts. The 25 electron barriers that were calculated at 0.6 eV or less, with 1.5 eV or more for holes, were 0.5 eV too low on average. About a fifth of the library was added after this comparison: most of its magnets, ordered alloys and semimetals, every crystal of over 24 atoms, and those with Pr, Nd or a noble gas. Eleven electron barriers with those metals, seven of them Cr's, were then 0.77 eV off, or 0.43 without Cr on BN, which was 2.2 eV too low. Three more were stopped unfinished.", "properties": {"electron barrier": {"bar": "missed, with an error in a change of substrate of 0.63 eV, against a bar of 0.40 and 1.31 for predicting no change", "least_change_taken_as_resolved": "0.65 eV"}, "hole barrier": {"bar": "missed, with an error in a change of substrate of 0.80 eV, against a bar of 0.40 and 1.71 for predicting no change", "least_change_taken_as_resolved": "0.8 eV"}}, "failed": {"a barrier's change between two metals on one substrate": "an error of 0.44 eV, against a bar of 0.40 and 0.38 for predicting no change", "work of separation": "an error in a change of 1.04 J/m², against a bar of 0.45 and 0.54 for predicting no change"}}, "known_limit": "Against measurements of liquid metals on crystals with a gap, this method's works of separation did worse than predicting no change. They are those of ideal, clean faces, and can be many times the measured ones, above all on diamond, SiC and nitrides. Our DFT code often warns that a k-mesh, which is shifted off Γ, lacks the crystal's symmetry. For 107 bulk crystals with that warning, the HSE06 gaps were within 0.1 eV of VASP's. Its effect on the slabs is untested.", "warnings": ["Nothing tests how far the two crystals would react in time, or whether this interface could be grown. Other faces, endings or oxygen contents can give very different values."], "caution": "Some of these results are doubtful; see the notes after them.", "substrate": {"formula": "Si", "space_group": "Fd-3m", "lattice_lengths_A": [5.431, 5.431, 5.431], "face": "(110)", "cells_in_the_ending": 1, "outer_planes_before_relaxing": "Si₂, Si₂ at 1.9 Å", "hse06_gap_eV": 1.12, "r2scan_rvv10_gap_without_spin_orbit_coupling_eV": 0.72, "spin_orbit_coupling_included": false, "bare_ionisation_energy_eV": 5.53, "bare_electron_affinity_eV": 4.42}, "film": {"formula": "Ta", "space_group": "Im-3m", "lattice_lengths_A": [3.294, 3.294, 3.294], "face": "(110)", "cells_in_the_ending": 1, "outer_planes_before_relaxing": "Ta, Ta at 2.3 Å", "note": "The lattice lengths are the unstrained crystal's, and the bare levels the strained film's.", "bare_work_function_eV": 4.94}, "fit": "8 cells of Ta(110) on 3 of Si(110), with [001] along [1-1-2], in 62.6 Å² and 118 atoms; the film is strained by +1.0% and +1.0% in the plane and −1.0% along its normal", "values": {"electron_barrier_eV": 0.56, "hole_barrier_eV": 0.55, "work_of_separation_J_per_m2": 4.02, "shortest_distance_across_A": 2.49, "interface_dipole_eV": -0.03}, "standard_errors": {}, "definitions": {"electron_barrier_eV": "The substrate's conduction edge less the Fermi level.", "hole_barrier_eV": "The Fermi level less the substrate's valence edge.", "work_of_separation_J_per_m2": "The energy to part the interface into two relaxed slabs, with the film still strained.", "shortest_distance_across_A": "The shortest distance between an atom of the substrate and one of the film.", "interface_dipole_eV": "How far joining raises the film's levels against the substrate's, from where a common vacuum level puts them."}, "search": ["the learned potential PET-MAD, with D3's dispersion, relaxed 32 placings, and has a work of separation of 4.15 J/m² for this one", "Si ends, before relaxing and in one cell of its face, in Si₂, Si₂ at 1.9 Å", "the far face of Si, away from the interface, is capped with hydrogen, which the count of atoms includes"], "other_endings": [], "bonding": "shortest distance across 2.49 Å (Ta–Si, the film's atom first); contacts within 1.17 times their covalent radii and 0.7 Å of both atoms' shortest: Ta–Si 32.0 per nm² at 2.49–3.03 Å", "structure": {"cell_A": [[3.84, 5.431, 0.0], [-7.681, 5.431, 0.0], [0.0, 0.0, 48.0]], "symbols": "Si Si Si Si Si Si Si Si Si Si Si Si Si Si Si Si Si Si Si Si Si Si Si Si H H Si Si Si Si Si Si Si Si Si Si Si Si Si Si Si Si Si Si Si Si Si Si Si Si H H Si Si Si Si Si Si Si Si Si Si Si Si Si Si Si Si Si Si Si Si Si Si Si Si H H Ta Ta Ta Ta Ta Ta Ta Ta Ta Ta Ta Ta Ta Ta Ta Ta Ta Ta Ta Ta Ta Ta Ta Ta Ta Ta Ta Ta Ta Ta Ta Ta Ta Ta Ta Ta Ta Ta Ta Ta", "substrate_atoms": 78, "positions_from_the_learned_potential_A": [[-3.83, 6.79, 8.48], [-1.91, 5.45, 8.47], [-5.75, 4.08, 10.37], [-3.83, 8.15, 10.37], [-3.84, 6.79, 12.29], [-1.92, 5.44, 12.29], [-1.92, 9.5, 14.2], [-3.84, 8.15, 14.2], [-3.84, 6.79, 16.12], [-1.92, 5.43, 16.12], [-5.76, 4.07, 18.04], [-3.84, 8.15, 18.04], [-3.84, 6.79, 19.96], [-1.92, 5.43, 19.96], [-1.92, 9.5, 21.88], [-3.84, 8.15, 21.88], [-3.84, 6.79, 23.8], [-1.92, 5.43, 23.8], [-1.95, 9.44, 25.68], [-3.86, 8.08, 25.76], [-3.94, 6.69, 27.69], [-1.83, 5.52, 27.69], [-5.89, 4.2, 29.65], [-4.7, 7.58, 29.74], [-3.83, 7.65, 7.26], [-1.91, 4.58, 7.26], [0.01, 1.35, 8.48], [-5.75, 5.45, 8.47], [1.93, 4.08, 10.37], [0.01, 2.72, 10.37], [0.0, 1.36, 12.29], [-5.76, 5.44, 12.29], [1.92, 4.07, 14.2], [0.0, 2.72, 14.2], [0.0, 1.36, 16.12], [-5.76, 5.43, 16.12], [1.92, 4.07, 18.04], [0.0, 2.72, 18.04], [-0.0, 1.36, 19.96], [-5.76, 5.43, 19.96], [1.92, 4.07, 21.88], [0.0, 2.72, 21.88], [0.0, 1.36, 23.8], [-5.76, 5.43, 23.8], [1.92, 4.04, 25.7], [-0.01, 2.75, 25.7], [-0.01, 1.33, 27.54], [-5.84, 5.31, 27.59], [2.19, 4.67, 29.73], [-0.29, 2.12, 29.72], [0.01, 2.22, 7.26], [-5.75, 4.58, 7.26], [0.01, 6.79, 8.48], [1.93, 5.45, 8.47], [-1.91, 4.08, 10.37], [-3.83, 2.72, 10.37], [0.0, 6.79, 12.29], [1.92, 5.44, 12.29], [-1.92, 4.07, 14.2], [0.0, 8.15, 14.2], [-0.0, 6.79, 16.12], [1.92, 5.43, 16.12], [-1.92, 4.07, 18.04], [-3.84, 2.72, 18.04], [-0.0, 6.79, 19.96], [1.92, 5.43, 19.96], [-1.92, 4.07, 21.88], [-3.84, 2.72, 21.88], [0.0, 6.79, 23.8], [1.92, 5.43, 23.8], [-1.9, 4.14, 25.76], [-3.81, 2.78, 25.68], [0.07, 6.9, 27.59], [1.92, 5.45, 27.54], [-1.05, 4.62, 29.73], [0.15, 8.0, 29.65], [0.01, 7.65, 7.26], [1.93, 4.58, 7.26], [0.01, 6.09, 40.74], [0.97, 7.45, 38.56], [0.01, 6.1, 36.22], [0.94, 7.45, 33.92], [0.0, 6.08, 31.59], [-3.83, 8.81, 40.74], [-2.87, 10.17, 38.56], [-3.83, 8.81, 36.22], [-6.69, 4.75, 33.92], [-3.78, 8.9, 31.61], [-0.95, 8.81, 40.74], [-3.83, 4.74, 38.56], [-0.95, 8.81, 36.22], [-3.8, 4.79, 33.9], [-0.96, 8.81, 31.71], [-1.91, 3.38, 40.74], [-0.95, 4.74, 38.56], [-1.91, 3.38, 36.22], [-0.96, 4.75, 33.88], [-1.97, 3.3, 31.61], [2.89, 6.09, 40.74], [0.01, 2.02, 38.56], [2.89, 6.1, 36.22], [0.02, 2.06, 33.92], [2.89, 6.1, 31.7], [-5.75, 6.09, 40.74], [-4.79, 7.45, 38.56], [-5.75, 6.1, 36.22], [-4.79, 7.45, 33.88], [-5.76, 6.12, 31.59], [-2.87, 6.09, 40.74], [-1.91, 7.45, 38.56], [-2.87, 6.1, 36.22], [-1.95, 7.41, 33.9], [-2.88, 6.1, 31.52], [0.97, 3.38, 40.74], [1.93, 4.74, 38.56], [0.97, 3.38, 36.22], [1.91, 4.71, 33.92], [0.97, 3.39, 31.54]], "relaxed_positions_A": [[-3.83, 6.79, 8.48], [-1.91, 5.45, 8.47], [-5.75, 4.08, 10.37], [-3.83, 8.15, 10.37], [-3.84, 6.79, 12.29], [-1.92, 5.44, 12.29], [-1.92, 9.5, 14.2], [-3.84, 8.15, 14.2], [-3.84, 6.79, 16.12], [-1.92, 5.43, 16.12], [-5.76, 4.07, 18.04], [-3.84, 8.15, 18.04], [-3.84, 6.79, 19.96], [-1.92, 5.43, 19.96], [-1.92, 9.5, 21.88], [-3.84, 8.15, 21.88], [-3.84, 6.79, 23.8], [-1.92, 5.43, 23.8], [-1.95, 9.45, 25.69], [-3.86, 8.08, 25.75], [-3.93, 6.7, 27.7], [-1.83, 5.51, 27.7], [-5.87, 4.2, 29.67], [-4.65, 7.62, 29.74], [-3.83, 7.65, 7.26], [-1.91, 4.58, 7.26], [0.01, 1.35, 8.48], [-5.75, 5.45, 8.47], [1.93, 4.08, 10.37], [0.01, 2.72, 10.37], [0.0, 1.36, 12.29], [-5.76, 5.44, 12.29], [1.92, 4.07, 14.2], [0.0, 2.72, 14.2], [0.0, 1.36, 16.12], [-5.76, 5.43, 16.12], [1.92, 4.07, 18.04], [0.0, 2.72, 18.04], [0.0, 1.36, 19.96], [-5.76, 5.43, 19.96], [1.92, 4.07, 21.88], [0.0, 2.72, 21.88], [0.0, 1.36, 23.8], [-5.76, 5.43, 23.8], [1.93, 4.04, 25.7], [-0.01, 2.75, 25.7], [-0.01, 1.35, 27.55], [-5.84, 5.32, 27.62], [2.24, 4.65, 29.73], [-0.32, 2.13, 29.73], [0.01, 2.22, 7.26], [-5.75, 4.58, 7.26], [0.01, 6.79, 8.48], [1.93, 5.45, 8.47], [-1.91, 4.08, 10.37], [-3.83, 2.72, 10.37], [0.0, 6.79, 12.29], [1.92, 5.44, 12.29], [-1.92, 4.07, 14.2], [0.0, 8.15, 14.2], [0.0, 6.79, 16.12], [1.92, 5.43, 16.12], [-1.92, 4.07, 18.04], [-3.84, 2.72, 18.04], [0.0, 6.79, 19.96], [1.92, 5.43, 19.96], [-1.92, 4.07, 21.88], [-3.84, 2.72, 21.88], [0.0, 6.79, 23.8], [1.92, 5.43, 23.8], [-1.9, 4.14, 25.75], [-3.81, 2.77, 25.69], [0.08, 6.89, 27.62], [1.93, 5.43, 27.55], [-1.11, 4.59, 29.74], [0.12, 8.01, 29.67], [0.01, 7.65, 7.26], [1.93, 4.58, 7.26], [0.0, 6.1, 40.76], [0.96, 7.46, 38.58], [0.0, 6.11, 36.24], [0.95, 7.44, 33.95], [0.01, 6.07, 31.63], [-3.84, 8.82, 40.76], [-2.88, 10.18, 38.58], [-3.84, 8.82, 36.24], [-6.7, 4.77, 33.95], [-3.77, 8.91, 31.67], [-0.96, 8.82, 40.76], [-3.84, 4.75, 38.58], [-0.96, 8.82, 36.24], [-3.81, 4.78, 33.96], [-0.96, 8.82, 31.77], [-1.92, 3.39, 40.76], [-0.96, 4.75, 38.58], [-1.92, 3.39, 36.24], [-0.96, 4.75, 33.93], [-1.99, 3.3, 31.67], [2.89, 6.1, 40.76], [0.0, 2.03, 38.58], [2.88, 6.11, 36.24], [0.01, 2.06, 33.95], [2.88, 6.11, 31.73], [-5.76, 6.1, 40.76], [-4.8, 7.46, 38.58], [-5.76, 6.11, 36.24], [-4.79, 7.47, 33.93], [-5.76, 6.14, 31.63], [-2.88, 6.1, 40.76], [-1.92, 7.46, 38.58], [-2.88, 6.11, 36.24], [-1.94, 7.43, 33.96], [-2.88, 6.11, 31.59], [0.96, 3.39, 40.76], [1.92, 4.75, 38.58], [0.96, 3.39, 36.24], [1.92, 4.72, 33.95], [0.96, 3.39, 31.59]], "largest_force_eV_per_A": 0.032}, "notes_on_the_results": {"warnings": ["Alone, the slab of Si has states deep in its gap, as a face that isn't fully reconstructed does. Its bare levels, the dipole and the work may therefore be far from a real surface's, and so may the line-up where the crystals hardly bond."]}, "run_times": ["structure search with the learned potential PET-MAD and D3 (118 atoms): 225 s on 16 vCPUs (AMD EPYC).", "r²SCAN+rVV10 potentials and edges of a bulk crystal in our DFT code (2 atoms): 5 s on 16 vCPUs (Intel Xeon).", "HSE06 band edges of a bulk crystal in our DFT code (2 atoms): 6 s on 16 vCPUs (Intel Xeon).", "r²SCAN+rVV10 relaxation of a slab in our DFT code, 3 runs (40 to 118 atoms): 61 to 202 s each on 16 vCPUs (AMD EPYC, Intel Xeon).", "r²SCAN+rVV10 single point of a slab in our DFT code, 3 runs (40 to 118 atoms): 44 to 248 s each on 16 vCPUs (AMD EPYC)."]}